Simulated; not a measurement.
{"series": "Ordered monolayers: R–SH → RS* + ½ H₂; bare Rh(111); 2.30 molecules per nm²", "what_changes": "the tail", "about": "These values are gathered from the members' own records, and the series may have further members that aren't given here. A pair of members is compared in the methods that have both. The methods disagree on it if two put it in opposite orders, each by more than any stated margin, and it's otherwise too close to tell if one is within that margin. Signs are counted likewise. A percentage is null where the mean size is within the margin. Agreement between methods doesn't show that they're right.", "quantities": [{"quantity": "the energy of the equation, per molecule, in eV", "methods_and_checks": ["Plane-wave PAW DFT in VASP 6.6.1, at 0 K with no vibrations. rev-vdW-DF2 relaxed the structures, and r²SCAN+rVV10, optB88-vdW and BEEF-vdW are single points on those. These calculations missed our marks against measured monolayers, as their changes of work function are off by 69 to 87%, mostly too negative, and their energies are unchecked. A second, harder search of 55 random layers found a packing over 0.1 eV lower for 3 of them, by up to 0.3 eV (16%). It moved their changes of work function, which depend strongly on the packing, by about 0.14 eV (12%) on average, and by up to 1.6 eV."], "members": [{"member": "R = 1H,1H,2H,2H-perfluorohexyl", "rev-vdW-DF2": -2.31, "r²SCAN+rVV10": -2.58, "optB88-vdW": -2.48, "BEEF-vdW": -1.89}, {"member": "R = 1H,1H,2H,2H-perfluorodecyl", "rev-vdW-DF2": -2.57, "r²SCAN+rVV10": -2.98, "optB88-vdW": -2.96, "BEEF-vdW": -2.23}], "agreement": {"margin": 0.1, "all methods": {"on_each_member's_sign": {"agree": 2, "disagree": 0}, "on_each_pair's_order": {"agree": 1, "disagree": 0}}, "r²SCAN+rVV10 against rev-vdW-DF2": {"on_each_member's_sign": {"agree": 2, "disagree": 0}, "on_each_pair's_order": {"agree": 1, "disagree": 0}, "mean_difference": -0.34, "mean_absolute_difference_as_percent_of_the_mean_size": 13.9, "mean_absolute_difference_in_changes_between_members_as_percent_of_their_mean_size": 53.8}, "optB88-vdW against rev-vdW-DF2": {"on_each_member's_sign": {"agree": 2, "disagree": 0}, "on_each_pair's_order": {"agree": 1, "disagree": 0}, "mean_difference": -0.28, "mean_absolute_difference_as_percent_of_the_mean_size": 11.5, "mean_absolute_difference_in_changes_between_members_as_percent_of_their_mean_size": 84.6}, "BEEF-vdW against rev-vdW-DF2": {"on_each_member's_sign": {"agree": 2, "disagree": 0}, "on_each_pair's_order": {"agree": 1, "disagree": 0}, "mean_difference": 0.38, "mean_absolute_difference_as_percent_of_the_mean_size": 15.6, "mean_absolute_difference_in_changes_between_members_as_percent_of_their_mean_size": 30.8}}}, {"quantity": "the change of work function, in eV", "methods_and_checks": ["Plane-wave PAW DFT in VASP 6.6.1, at 0 K with no vibrations. rev-vdW-DF2 relaxed the structures, and r²SCAN+rVV10, optB88-vdW and BEEF-vdW are single points on those. These calculations missed our marks against measured monolayers, as their changes of work function are off by 69 to 87%, mostly too negative, and their energies are unchecked. A second, harder search of 55 random layers found a packing over 0.1 eV lower for 3 of them, by up to 0.3 eV (16%). It moved their changes of work function, which depend strongly on the packing, by about 0.14 eV (12%) on average, and by up to 1.6 eV."], "members": [{"member": "R = 1H,1H,2H,2H-perfluorohexyl", "rev-vdW-DF2": -0.09, "r²SCAN+rVV10": -0.05, "optB88-vdW": -0.05, "BEEF-vdW": 0.06}, {"member": "R = 1H,1H,2H,2H-perfluorodecyl", "rev-vdW-DF2": -0.24, "r²SCAN+rVV10": -0.19, "optB88-vdW": -0.22, "BEEF-vdW": -0.09}], "agreement": {"margin": 0.3, "all methods": {"on_each_member's_sign": {"agree": 0, "disagree": 0, "too_close_to_tell": 2}, "on_each_pair's_order": {"agree": 0, "disagree": 0, "too_close_to_tell": 1}}, "r²SCAN+rVV10 against rev-vdW-DF2": {"on_each_member's_sign": {"agree": 0, "disagree": 0, "too_close_to_tell": 2}, "on_each_pair's_order": {"agree": 0, "disagree": 0, "too_close_to_tell": 1}, "mean_difference": 0.045, "mean_absolute_difference_as_percent_of_the_mean_size": null, "mean_absolute_difference_in_changes_between_members_as_percent_of_their_mean_size": null}, "optB88-vdW against rev-vdW-DF2": {"on_each_member's_sign": {"agree": 0, "disagree": 0, "too_close_to_tell": 2}, "on_each_pair's_order": {"agree": 0, "disagree": 0, "too_close_to_tell": 1}, "mean_difference": 0.03, "mean_absolute_difference_as_percent_of_the_mean_size": null, "mean_absolute_difference_in_changes_between_members_as_percent_of_their_mean_size": null}, "BEEF-vdW against rev-vdW-DF2": {"on_each_member's_sign": {"agree": 0, "disagree": 0, "too_close_to_tell": 2}, "on_each_pair's_order": {"agree": 0, "disagree": 0, "too_close_to_tell": 1}, "mean_difference": 0.15, "mean_absolute_difference_as_percent_of_the_mean_size": null, "mean_absolute_difference_in_changes_between_members_as_percent_of_their_mean_size": null}}}]}